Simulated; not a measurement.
{"material": "amorphous Si₈₁La₁₉ oxynitride with 29% N", "family": "silicate, aluminate and oxynitride glasses", "design": {"Al": 0, "Mg": 0, "Sr": 0, "La": 19, "Y": 0, "Sc": 0, "Ta": 0, "Ti": 0, "nitrogen": 29}, "nominal_atomic_percent": {"Si": 30.41, "La": 7.13, "O": 44.35, "N": 18.11}, "method": "One small cell of this glass, which a learned potential quenched from the melt. r²SCAN in the DFT code relaxed the atoms without spin, in a cell whose volume the potential had set, and HSE06 was run on the result. A gap lies between a cell's highest filled and lowest empty levels at Γ, so tail and defect states count. The formation energy is from the elements' crystals and O₂ and N₂ molecules, with no correction. The quench is many orders of magnitude faster than any real melt's, and the glass has no hydrogen or pores, so a deposited film may be denser or lighter. This composition may crystallise, unmix or lose nitrogen when it is really melted.", "check_against_measurements": "None of these values has been checked against measurements.", "atoms_in_the_cell": {"La": 6, "N": 14, "O": 36, "Si": 24}, "shows_crystalline_order": false, "formation_energy_ev_per_atom": -2.511, "r2scan_gap_ev": 3.951, "hse06_gap_ev": 5.09, "relaxation": {"converged": true, "steps": 6, "energy_change_ev": -0.158, "largest_force_left_ev_per_angstrom": 0.049}, "structure_from_the_learned_potential": {"cubic_cell_side_angstrom": 10.315, "positions_angstrom": {"La": [[8.034, 8.077, 1.096], [3.115, 3.292, 2.913], [0.099, 3.505, 4.835], [6.076, 9.936, 4.556], [7.188, 3.532, 10.123], [1.263, 6.707, 1.669]], "N": [[2.101, 7.628, 7.881], [8.774, 9.971, 6.882], [7.099, 6.681, 2.868], [8.182, 1.939, 8.609], [1.466, 10.125, 6.392], [2.487, 7.587, 5.212], [8.838, 4.452, 7.687], [2.667, 4.673, 8.782], [5.268, 3.325, 8.138], [3.679, 10.011, 4.652], [8.375, 2.217, 1.439], [8.795, 5.384, 4.942], [5.722, 8.242, 0.312], [8.375, 6.918, 7.456]], "O": [[6.314, 1.044, 6.818], [0.256, 3.281, 9.314], [2.561, 2.174, 9.839], [2.492, 8.297, 2.612], [4.353, 9.002, 8.49], [1.334, 5.44, 6.556], [4.623, 3.378, 0.254], [0.054, 7.969, 6.134], [3.717, 1.33, 6.823], [5.125, 5.07, 3.932], [6.945, 9.778, 8.838], [1.881, 4.401, 0.966], [6.452, 5.319, 6.29], [4.624, 6.141, 1.743], [7.349, 9.952, 2.377], [0.5, 0.837, 1.035], [3.205, 7.255, 10.209], [8.29, 5.795, 10.079], [5.171, 5.661, 9.545], [8.014, 8.02, 5.029], [0.598, 2.978, 2.648], [2.264, 9.637, 9.944], [4.997, 0.719, 9.972], [3.824, 5.375, 6.074], [3.742, 1.494, 1.833], [1.957, 5.105, 4.062], [10.249, 2.041, 6.939], [2.148, 2.089, 4.836], [10.312, 8.588, 0.424], [0.364, 6.045, 9.039], [0.181, 0.174, 8.801], [9.625, 7.105, 2.898], [9.367, 1.078, 3.39], [4.815, 7.787, 3.828], [6.712, 1.649, 3.766], [5.106, 3.075, 5.505]], "Si": [[3.968, 1.807, 0.289], [2.434, 5.902, 5.389], [5.498, 9.519, 9.551], [1.584, 8.397, 6.403], [4.337, 4.297, 9.089], [1.705, 5.94, 8.091], [7.581, 0.587, 7.827], [0.692, 9.972, 10.251], [5.08, 2.21, 6.932], [3.272, 8.509, 3.989], [4.77, 6.872, 0.286], [0.051, 0.372, 7.203], [2.751, 0.768, 5.603], [8.417, 6.706, 3.931], [8.07, 5.462, 6.452], [5.493, 6.453, 3.101], [5.191, 4.689, 5.534], [9.466, 2.9, 8.158], [7.809, 1.188, 2.691], [9.965, 1.842, 2.002], [2.948, 8.446, 9.088], [1.765, 3.626, 9.862], [9.075, 5.908, 8.678], [8.83, 8.262, 6.463]]}}, "structure_relaxed_by_dft": {"cubic_cell_side_angstrom": 10.315, "positions_angstrom": {"La": [[8.045, 8.073, 1.096], [3.112, 3.28, 2.914], [0.057, 3.469, 4.803], [6.121, 9.901, 4.548], [7.182, 3.515, 10.17], [1.257, 6.737, 1.686]], "N": [[2.118, 7.644, 7.878], [8.765, 9.966, 6.917], [7.086, 6.715, 2.884], [8.181, 1.937, 8.615], [1.481, 10.135, 6.406], [2.44, 7.604, 5.18], [8.831, 4.437, 7.661], [2.692, 4.679, 8.777], [5.3, 3.301, 8.163], [3.673, 10.027, 4.629], [8.378, 2.201, 1.464], [8.775, 5.372, 4.934], [5.705, 8.244, 0.313], [8.362, 6.899, 7.456]], "O": [[6.314, 1.043, 6.816], [0.242, 3.279, 9.3], [2.556, 2.172, 9.756], [2.54, 8.283, 2.583], [4.346, 9.046, 8.488], [1.35, 5.47, 6.544], [4.583, 3.368, 0.285], [0.049, 7.981, 6.193], [3.731, 1.348, 6.809], [5.157, 5.045, 3.89], [6.934, 9.796, 8.867], [1.874, 4.379, 0.942], [6.425, 5.34, 6.286], [4.614, 6.15, 1.739], [7.427, 9.935, 2.423], [0.508, 0.83, 1.057], [3.206, 7.247, 10.179], [8.332, 5.77, 10.08], [5.186, 5.64, 9.569], [8.03, 8.024, 5.045], [0.601, 3.0, 2.639], [2.277, 9.648, 9.951], [5.01, 0.739, 10.006], [3.811, 5.38, 5.992], [3.629, 1.468, 1.797], [1.912, 5.143, 4.017], [10.251, 2.029, 6.933], [2.138, 2.092, 4.843], [0.004, 8.598, 0.427], [0.374, 6.03, 8.991], [0.177, 0.178, 8.824], [9.622, 7.094, 2.91], [9.395, 1.137, 3.444], [4.792, 7.758, 3.863], [6.737, 1.613, 3.812], [5.118, 3.085, 5.508]], "Si": [[3.919, 1.793, 0.276], [2.406, 5.915, 5.347], [5.485, 9.53, 9.569], [1.584, 8.405, 6.402], [4.361, 4.278, 9.106], [1.739, 5.95, 8.082], [7.567, 0.592, 7.841], [0.707, 9.973, 10.27], [5.092, 2.22, 6.928], [3.274, 8.52, 3.982], [4.762, 6.874, 0.28], [0.059, 0.367, 7.224], [2.761, 0.776, 5.597], [8.412, 6.708, 3.934], [8.047, 5.46, 6.446], [5.48, 6.461, 3.097], [5.191, 4.698, 5.493], [9.458, 2.891, 8.14], [7.84, 1.176, 2.737], [9.981, 1.84, 2.019], [2.956, 8.464, 9.088], [1.762, 3.625, 9.838], [9.087, 5.877, 8.665], [8.819, 8.254, 6.486]]}}, "run_times": ["a learned potential's quench at 7 K/ps in LAMMPS, 4 melts to a run, 4 runs (400 to 402 atoms): 4,131 to 5,587 s each on 4 vCPUs (AMD EPYC).", "a learned potential's quench of 6 small cells in LAMMPS (80 atoms): 349 s on 4 vCPUs (AMD EPYC).", "r²SCAN relaxation, 6 runs (77 to 80 atoms): 33 to 83 s each on 16 vCPUs (AMD EPYC, Intel Xeon).", "r²SCAN single point, 6 runs (77 to 80 atoms): 5 to 10 s each on 16 vCPUs (AMD EPYC).", "HSE06 single point, 6 runs (77 to 80 atoms): 12 to 23 s each on 16 vCPUs (AMD EPYC, Intel Xeon)."]}